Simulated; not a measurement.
{"title": "Ordered monolayers of R–PO(OH)₂ (R = dodecyl) on bare Al(111)", "method": "Plane-wave PAW DFT in VASP 6.6.1, at 0 K with no vibrations. rev-vdW-DF2 relaxed the structures, and r²SCAN+rVV10, optB88-vdW and BEEF-vdW are single points on those. The three vdW-DFs use VASP's recommended PAW datasets at 500 eV, and r²SCAN+rVV10 harder ones at 600 eV. The single points have real-space projectors, a dipole correction and on a metal a finer mesh of k-points than the relaxations. Smearing is Gaussian, of 0.15 eV on a metal and otherwise 0.03, and energies are extrapolated to none. At each density, rigid molecules with extended chains were packed from random starts, the learned potential PET-MAD-S with D3 relaxed and varied the best of those, and DFT relaxed the lowest few. The free molecule is the lowest of up to four conformers, with its chain extended. A second search on the potential began from the lowest arrangements of the heads and their protons that it had found with ethyl tails.", "known_errors": "This kind of calculation missed our marks against measured monolayers, each of which was compared at its measured density, or else at the one with the lowest energy per molecule. For 33 layers the change of work function was off by 0.5 to 0.6 eV (69 to 87%, by the functional), mostly too negative, which is about as poor as guessing one value. Only 8 of those were measured from a clean face, and there rev-vdW-DF2 was off by 0.4 eV (56%). The tilts of 22 were off by 23° (109%), mostly too large. The thicknesses of 13 were off by 18%, and the densities of 18 by 19%, both mostly too small. The energies are unchecked. A second, harder search of 55 random layers found a packing over 0.1 eV lower for 3 of them, by up to 0.3 eV (16%). It moved their changes of work function, which depend strongly on the packing, by about 0.14 eV (12%) on average, and by up to 1.6 eV. Finer k-points moved 16 layers' energies by at most 0.02 eV (0.3% on average). The layer is a perfect crystal with at most three molecules in its cell, on a flat face. So small a cell can space the heads unevenly, which overstates a layer's crowding. A real layer has disordered chains, domains and pinholes, and may rebuild the face, as thiolates do on Cu, Ag and Au by binding adatoms. The search started from the stated form of the head, with acidic protons free to move, so another form may be lower. No barrier to forming the layer, or to its falling apart, was calculated. The energies leave out the entropy that a gas loses on binding, and any solvent, so they don't by themselves say which density forms. ", "face": {"name": "bare Al(111)", "made": "The slab was cut from the bulk crystal, with 4 atomic layers. The lowest 2 are held at the bulk's places. It keeps the lattice constants of r²SCAN+rVV10, and was relaxed again in each layer's own cell.", "known_error": "This slab is thin: in single points with six more planes, three layers bound 0.05 to 0.14 eV (3 to 4%) more weakly, and their changes of work function were up to 0.1 eV (8%) more negative."}, "molecule": {"formula": "C₁₂H₂₇O₃P", "smiles": "OP(=O)(O)CCCCCCCCCCCC", "R": "dodecyl"}, "equation": "R–PO(OH)₂ → RPO₃H* + ½ H₂", "notation": "* marks what is on the face, and a negative energy is downhill from the clean face and the gas. A tilt is from the face's normal, and the thickness runs from the clean face's highest atom to each molecule's highest, both other than H, and is averaged over the cell's molecules. The change of work function is that of the vacuum level over the face, against that under the slab.", "layers": [{"molecules_per_nm²": 4.84, "area_per_molecule_Å²": 20.7, "molecules_in_the_cell": 1, "k_points": "10×10", "energy_of_the_equation_per_molecule_eV": {"rev-vdW-DF2": -3.35, "r²SCAN+rVV10": -3.42, "optB88-vdW": -3.94, "BEEF-vdW": -2.72}, "energy_per_area_in_rev-vdW-DF2_eV_per_nm²": -16.2, "change_of_work_function_eV": {"rev-vdW-DF2": -2.11, "r²SCAN+rVV10": -2.24, "optB88-vdW": -2.06, "BEEF-vdW": -2.04}, "work_function_of_the_clean_slab_eV": {"rev-vdW-DF2": 4.32, "r²SCAN+rVV10": 4.21, "optB88-vdW": 4.26, "BEEF-vdW": 4.32}, "tilt_of_each_tail_degrees": [36], "thickness_Å": 15.7, "gauche_bonds_within_the_cell's_tails": 0, "each_molecule's_bonds_to_the_face_Å": ["O–Al 1.92, O–Al 2.00"], "packings_relaxed_with_the_potential": 227, "DFT's_other_packings_above_it_eV_per_molecule": [0.04, 0.04, 0.12]}, {"molecules_per_nm²": 4.15, "area_per_molecule_Å²": 24.1, "molecules_in_the_cell": 2, "k_points": "4×9", "energy_of_the_equation_per_molecule_eV": {"rev-vdW-DF2": -3.4, "r²SCAN+rVV10": -3.39, "optB88-vdW": -3.98, "BEEF-vdW": -2.97}, "energy_per_area_in_rev-vdW-DF2_eV_per_nm²": -14.1, "change_of_work_function_eV": {"rev-vdW-DF2": -1.68, "r²SCAN+rVV10": -1.79, "optB88-vdW": -1.64, "BEEF-vdW": -1.62}, "work_function_of_the_clean_slab_eV": {"rev-vdW-DF2": 4.25, "r²SCAN+rVV10": 4.15, "optB88-vdW": 4.21, "BEEF-vdW": 4.27}, "tilt_of_each_tail_degrees": [42, 42], "thickness_Å": 14.9, "gauche_bonds_within_the_cell's_tails": 0, "each_molecule's_bonds_to_the_face_Å": ["O–Al 1.89, O–Al 1.89", "O–Al 1.96, O–Al 2.00"], "packings_relaxed_with_the_potential": 239, "DFT's_other_packings_above_it_eV_per_molecule": [0.05, 0.06, 0.08, 0.17]}, {"molecules_per_nm²": 3.63, "area_per_molecule_Å²": 27.6, "molecules_in_the_cell": 1, "k_points": "7×8", "energy_of_the_equation_per_molecule_eV": {"rev-vdW-DF2": -3.45, "r²SCAN+rVV10": -3.44, "optB88-vdW": -4.02, "BEEF-vdW": -2.98}, "energy_per_area_in_rev-vdW-DF2_eV_per_nm²": -12.5, "change_of_work_function_eV": {"rev-vdW-DF2": -1.7, "r²SCAN+rVV10": -1.8, "optB88-vdW": -1.66, "BEEF-vdW": -1.63}, "work_function_of_the_clean_slab_eV": {"rev-vdW-DF2": 4.28, "r²SCAN+rVV10": 4.17, "optB88-vdW": 4.23, "BEEF-vdW": 4.29}, "tilt_of_each_tail_degrees": [51], "thickness_Å": 12.8, "gauche_bonds_within_the_cell's_tails": 0, "each_molecule's_bonds_to_the_face_Å": ["O–Al 1.91, O–Al 1.98"], "packings_relaxed_with_the_potential": 239, "DFT's_other_packings_above_it_eV_per_molecule": [0.01, 0.07]}], "between_the_densities": {"molecules_per_nm²_with_the_lowest_energy_per_molecule": {"rev-vdW-DF2": 3.63, "r²SCAN+rVV10": 3.63, "optB88-vdW": 3.63, "BEEF-vdW": 3.63}, "one_density_is_within_0.05_eV_of_the_lowest_in_every_method": true, "energy_of_each_added_molecule_eV": {"from 3.63 to 4.15 per nm²": {"rev-vdW-DF2": -3.1, "r²SCAN+rVV10": -3.0, "optB88-vdW": -3.7, "BEEF-vdW": -2.9}, "from 4.15 to 4.84 per nm²": {"rev-vdW-DF2": -3.0, "r²SCAN+rVV10": -3.6, "optB88-vdW": -3.7, "BEEF-vdW": -1.2}}, "note": "An added molecule's energy is a small difference between two layers, which magnifies their errors several times."}, "structure_of_one_layer": {"molecules_per_nm²": 4.84, "cell_Å": [[-4.23, -2.442, 0.0], [0.0, -4.885, 0.0], [0.0, 0.0, 48.0]], "atoms_Å": ["Al -2.82 -3.26 1.00 held", "Al -1.41 -4.07 3.30 held", "Al -0.03 0.02 5.73", "Al -2.81 -3.24 7.90", "Al -1.41 -0.81 1.00 held", "Al 0.00 -1.63 3.30 held", "Al -2.81 -4.92 5.71", "Al -1.40 -0.83 8.27", "Al 0.00 -3.26 1.00 held", "Al -2.82 -1.63 3.30 held", "Al -1.37 -2.42 5.71", "Al 0.01 -3.23 8.28", "O 4.07 -0.82 10.27", "P 3.11 -1.82 10.94", "O 2.99 -3.15 10.18", "O 1.63 -1.21 11.08", "C 3.63 -2.10 12.64", "C 2.68 -3.06 13.37", "C 3.18 -3.47 14.75", "C 2.22 -4.41 15.47", "C 2.70 -4.85 16.85", "C 1.73 -5.79 17.56", "C 2.21 -6.25 18.94", "C 1.24 -7.20 19.64", "C 1.74 -7.66 21.01", "C 0.77 -8.59 21.73", "C 1.27 -9.03 23.11", "C 0.29 -9.93 23.85", "H 0.92 -1.86 10.80", "H 4.65 -2.50 12.59", "H 3.67 -1.12 13.14", "H 2.53 -3.97 12.75", "H 1.69 -2.59 13.46", "H 3.36 -2.57 15.37", "H 4.17 -3.97 14.65", "H 2.03 -5.30 14.84", "H 1.23 -3.90 15.57", "H 2.88 -3.96 17.49", "H 3.68 -5.35 16.75", "H 1.55 -6.68 16.92", "H 0.75 -5.29 17.66", "H 2.38 -5.36 19.58", "H 3.20 -6.74 18.84", "H 1.07 -8.08 18.99", "H 0.26 -6.71 19.75", "H 1.92 -6.77 21.64", "H 2.72 -8.16 20.90", "H 0.59 -9.49 21.11", "H -0.21 -8.10 21.83", "H 2.24 -9.54 23.00", "H 1.47 -8.13 23.72", "H 0.67 -10.23 24.84", "H 0.08 -10.85 23.27", "H -0.68 -9.43 24.01"]}, "run_times": ["rev-vdW-DF2 relaxation of a molecule in VASP, with the learned potential PET-MAD-S choosing the steps, 4 runs (43 atoms): 391 to 605 s each on 32 vCPUs (AMD EPYC, Intel Xeon).", "single points of a molecule in VASP, in rev-vdW-DF2, optB88-vdW, BEEF-vdW (43 atoms): 412 s on 32 vCPUs (AMD EPYC).", "single points of a molecule in VASP, in r²SCAN+rVV10 (43 atoms): 683 s on 32 vCPUs (AMD EPYC).", "rev-vdW-DF2 relaxation of a molecule in VASP, with the learned potential PET-MAD-S choosing the steps (2 atoms): 160 s on 8 vCPUs (AMD EPYC).", "single points of a molecule in VASP, in rev-vdW-DF2, optB88-vdW, BEEF-vdW (2 atoms): 206 s on 8 vCPUs (AMD EPYC).", "single points of a molecule in VASP, in r²SCAN+rVV10 (2 atoms): 183 s on 8 vCPUs (AMD EPYC).", "search over packings with the learned potential PET-MAD-S and D3, 12 runs (24 to 58 atoms): 143 to 408 s each on 16 vCPUs (AMD EPYC, Intel Xeon).", "rev-vdW-DF2 relaxation in VASP, with the learned potential PET-MAD-S choosing the steps, 13 runs (54 to 112 atoms): 665 to 11,717 s each on 32 vCPUs (AMD EPYC, Intel Xeon).", "rev-vdW-DF2 relaxation in VASP, with the learned potential PET-MAD-S choosing the steps, 7 runs (12 to 28 atoms): 408 to 1,397 s each on 16 vCPUs (AMD EPYC, Intel Xeon).", "single points in VASP, in rev-vdW-DF2, optB88-vdW, BEEF-vdW, 4 runs (54 to 112 atoms): 1,148 to 2,012 s each on 32 vCPUs (AMD EPYC, Intel Xeon).", "single points in VASP, in r²SCAN+rVV10, 6 runs (12 to 112 atoms): 416 to 6,688 s each on 32 vCPUs (AMD EPYC, Intel Xeon).", "single points in VASP, in rev-vdW-DF2, with spin, 3 runs (54 to 112 atoms): 296 to 729 s each on 32 vCPUs (AMD EPYC).", "single points in VASP, in rev-vdW-DF2, optB88-vdW, BEEF-vdW, 4 runs (12 to 28 atoms): 635 to 1,233 s each on 16 vCPUs (AMD EPYC, Intel Xeon).", "search over packings with the learned potential PET-MAD-S and D3, 6 runs (52 to 112 atoms): 304 to 1,232 s each on 32 vCPUs (AMD EPYC, Intel Xeon)."]}